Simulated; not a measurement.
{"reaction": "WO2Cl2 + Ga(CH3)3 → WO2(CH3)Cl + Ga(CH3)2Cl", "what": "Exchange of ligands in the gas: Cl on W changes places with CH3 on the Ga of Ga(CH3)3.", "about": "One reaction of two uncharged molecules in the gas. The first is a precursor for atomic layer or chemical vapour deposition, a fragment of one or the product of its earlier exchanges, and the other a co-reactant, etchant, by-product or radical that it may meet. Such reactions run where doses overlap, and are only analogues of those on a surface. The reaction was listed by rule, so the same pair may react faster in another way, and its molecules may never have been made. Each is taken as a monomer, though some, such as BH3 and many of Al's, dimerise. Formulas show which atoms are joined, and no multiple bonds.", "method": {"program": "PySCF 2.15.1, in Gaussian basis sets with density fitting. Elements beyond Kr have scalar-relativistic core potentials, and lighter ones no relativity.", "search": "The learned potential OrbMol-v2 searched each molecule's shapes, conformers and spins. It sought the path from random guesses with the bonds half made, and by drawing the free molecules together, and followed each saddle down on both sides. Isomers of one complex are taken to interconvert freely.", "structures": "The lowest few forms of each molecule and the lowest path's saddles were relaxed in ωB97X-D3(BJ), in def2-TZVP with def2-SVP on C and H. So were that path's intermediates, and the reactants' complex and the deepest one where the potential binds them by over 34 kJ/mol, in one whole spin. That functional also gave the harmonic vibrations (by finite differences), the dipoles, the Mayer bond orders and the Hirshfeld charges, whose free atoms are spherical, spin-restricted Hartree–Fock ones.", "energies": "Single points on those structures in def2-TZVPD, with no counterpoise correction. ωB97M-V is the main method, and each molecule has the spin that is lowest in it. Open shells are unrestricted, and so is a singlet saddle, pair's complex or molecule with a partly filled d shell, where ωB97X-D3(BJ) finds that lower. Those states were tested for stability only in that functional, from which the others start. The d⁰ molecules of Cr, Ru and Os were tested too, unless a doubt says otherwise, but are taken as open shells only where all four functionals prefer that by 8 kJ/mol or more, since exact exchange favours it. Other singlet molecules are restricted and untested. r²SCAN has no exact exchange, and usually puts barriers too low. Spin–orbit coupling is left out, but for the levels of free O, OH and halogen atoms, which are from separate first-order PBE0 runs in our DFT code.", "CCSD(T)": "On restricted Hartree–Fock orbitals with a frozen core, in def2-TZVPP, plus MP2's change on going to def2-QZVPP. It isn't extrapolated to a complete basis. Transition metals' outer s and p shells, and the d shells of Ga to Br and In to I, are correlated in these valence bases with no counterpoise correction, which overbinds their saddles and complexes (by up to 26 kJ/mol, or 39%, in a few tests in MP2).", "thermal_terms": "Ideal gases at 1 bar, of rigid rotors with unscaled harmonic vibrations, each in one conformer. The entropy of modes under about 100 cm⁻¹ is damped by Grimme's formula. All the methods share these terms."}, "known_errors": ["Against measurements on small molecules, ωB97M-V missed three of our five marks. Its reaction enthalpies are off by 7 kJ/mol on average (8%) in 27 cases with no transition metal, which passed, and by 20 (24%) in 14 with one, which missed. Its 16 rates of abstraction are off threefold on average, which passed. Its 12 other rates are off twentyfold, and their changes between like cases by 106%, which missed. The worst are its only two of transition metals: Ti(NMe2)4 with NH3 is ten million times too slow, for no known reason, and Fe(CO)4 with H2, which changes spin, 20,000 times too fast. Its 20 activation energies are off by 7 kJ/mol (42%), which missed. In that order CCSD(T), which lacks that Ti case, is off by 6%, 16%, elevenfold, eightfold and 21%. Four more cases have no calculated rate. Nearly all the rates are of silanes and germanes, and none is of Mo, W, Ru, Rh or Ir, nor of an exchange between centres, a silylation, an addition to an oxo or a transfer of O.", "In 47 random cases with a rate, most of them small, a separate search from other random starts gave one over ten times higher in 1 (2%), by 300,000 times, and over ten times lower in 2.", "DFT refines only the potential's lowest saddle for a stage, unless that fails. "], "molecules": {"WO2Cl2": {"spin": "singlet", "reacting_bonds": ["W–Cl 2.25 Å, order 1.09"], "charges_e": ["W +0.78"], "dipole_D": 1.84, "symmetry_number": 2}, "Ga(CH3)3": {"spin": "singlet", "reacting_bonds": ["Ga–C 1.97 Å, order 1.03"], "charges_e": ["Ga +0.52"], "dipole_D": 0.0, "symmetry_number": 6}, "WO2(CH3)Cl": {"spin": "singlet", "reacting_bonds": ["W–C 2.10 Å, order 1.06"], "charges_e": ["W +0.79"], "dipole_D": 2.96, "symmetry_number": 1}, "Ga(CH3)2Cl": {"spin": "singlet", "reacting_bonds": ["Ga–Cl 2.17 Å, order 1.04"], "charges_e": ["Ga +0.53"], "dipole_D": 2.94, "symmetry_number": 2}}, "reaction_enthalpy_at_298_K_kJ_mol": {"ωB97M-V": -35.1, "PW6B95-D3(BJ)": -32.8, "PBE0-D3(BJ)": -33.2, "r²SCAN-D4": -29.8, "CCSD(T)": -29.8, "range": "5.3 kJ/mol, 16% of their mean size", "signs": "agree"}, "of_which_zero_point_kJ_mol": 1.6, "reaction_entropy_at_298_K_J_mol_K": 7.9, "ωB97M-V_reaction_free_energy_at_1_bar_kJ_mol": {"100 °C": -38.4, "200 °C": -39.6, "300 °C": -41.0, "400 °C": -42.4}, "paths": [{"whole_spin": "singlet", "tries": 176, "path": "The lowest found, which DFT didn't confirm whole, so it has no rate. A lower one may exist.", "stages": [{"saddle_between": "the reactants' complex and an intermediate that of the reacting bonds has only the old W–Cl and the new W–C, by descents in DFT", "imaginary_mode_cm-1": "111i", "enthalpy_over_the_free_reactants_at_298_K_kJ_mol": {"ωB97M-V": -12.6, "PW6B95-D3(BJ)": -12.6, "PBE0-D3(BJ)": -9.3, "r²SCAN-D4": -7.3, "range": "5.3 kJ/mol, 51% of their mean size", "signs": "agree"}, "of_which_zero_point_kJ_mol": 7.3, "entropy_at_298_K_J_mol_K": -200.9, "parting": ["W–Cl 2.31 Å, order 1.03", "Ga–C 2.57 Å, order 0.18"], "forming": ["W–C 2.25 Å, order 0.89", "Ga–Cl 3.78 Å, order 0.00"], "other_bonds_between_the_two": ["O–Ga 2.00 Å, order 0.52"], "charge_on_the_first_reactants_atoms_e": -0.21, "structure_Å": "W 0.00 0.00 0.00; Cl -0.77 1.64 1.44; Cl -0.25 -2.04 -1.07; O -0.43 0.88 -1.39; O 1.71 -0.05 0.43; Ga 1.67 -1.19 2.07; C 2.20 -2.99 1.58; H 1.81 -3.25 0.58; H 1.81 -3.72 2.31; H 3.29 -3.07 1.57; C 1.79 -0.03 3.62; H 2.85 0.22 3.82; H 1.24 0.91 3.46; H 1.39 -0.53 4.52; C -0.86 -1.25 1.66; H -0.84 -0.83 2.68; H -1.93 -1.19 1.36; H -0.64 -2.33 1.66"}], "lowest_complexes_found": [{"what": "the products' complex", "enthalpy_over_the_free_reactants_at_298_K_kJ_mol": {"ωB97M-V": -120.1, "PW6B95-D3(BJ)": -117.4, "PBE0-D3(BJ)": -116.1, "r²SCAN-D4": -115.5, "range": "4.6 kJ/mol, 4% of their mean size", "signs": "agree"}, "entropy_at_298_K_J_mol_K": -174.2, "parting": ["W–Cl 2.67 Å, order 0.46", "Ga–C 4.11 Å, order 0.00"], "forming": ["W–C 2.11 Å, order 1.10", "Ga–Cl 2.35 Å, order 0.53"], "other_bonds_between_the_two": ["O–Ga 2.01 Å, order 0.45"], "charge_on_the_first_reactants_atoms_e": -0.15}, {"what": "the reactants' complex", "enthalpy_over_the_free_reactants_at_298_K_kJ_mol": {"ωB97M-V": -20.6, "PW6B95-D3(BJ)": -21.4, "PBE0-D3(BJ)": -20.1, "r²SCAN-D4": -21.7, "range": "1.6 kJ/mol, 8% of their mean size", "signs": "agree"}, "entropy_at_298_K_J_mol_K": -190.4, "parting": ["W–Cl 2.28 Å, order 1.09", "Ga–C 2.12 Å, order 0.60"], "forming": ["W–C 2.53 Å, order 0.45", "Ga–Cl 3.87 Å, order 0.00"], "other_bonds_between_the_two": ["O–Ga 2.09 Å, order 0.33"], "charge_on_the_first_reactants_atoms_e": -0.02}]}], "doubts": ["Some of these results are doubtful; see the notes after them."], "notes_on_the_results": {"doubts": ["In DFT the singlet path stops at an intermediate, and the rest of the way wasn't followed, so a higher saddle may have been missed."]}, "run_times": ["search over shapes, conformers and spins, with the learned potential OrbMol-v2, 4 runs (5 to 13 atoms): 15 to 24 s each on 4 vCPUs (AMD EPYC, Intel Xeon).", "ωB97X-D3(BJ) relaxations and vibrations, and single points in four functionals, in PySCF, 2 runs (5 to 8 atoms): 180 to 191 s each on 8 vCPUs (AMD EPYC).", "ωB97X-D3(BJ) relaxations and vibrations, and single points in four functionals, in PySCF, 2 runs (10 to 13 atoms): 248 to 341 s each on 4 vCPUs (Intel Xeon).", "search for a reaction's path, with the learned potential OrbMol-v2, 2 runs (18 atoms): 575 to 791 s each on 16 vCPUs (AMD EPYC, Intel Xeon).", "ωB97X-D3(BJ) saddle search and vibrations, and single points in four functionals, in PySCF (18 atoms): 3,421 s on 16 vCPUs (Intel Xeon).", "ωB97X-D3(BJ) relaxation of a complex, its vibrations, and single points in four functionals, in PySCF, 2 runs (18 atoms): 1,940 to 2,036 s each on 16 vCPUs (AMD EPYC).", "CCSD(T) in a triple-zeta basis, and MP2 in that and a quadruple-zeta one, in PySCF, 4 runs (5 to 13 atoms): 248 to 567 s each on 8 vCPUs (AMD EPYC, Intel Xeon)."]}